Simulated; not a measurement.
{"material": "Fd-3m C(110) on Fm-3m Rb₂SnCl₆(110)", "family": "junctions of semiconductors and insulators", "design": {"substrate": "Rb2SnCl6", "film": "C", "fit": 1}, "method": "One abrupt interface between two stoichiometric slabs in vacuum, at 0 K, with the film strained to the substrate. Indices are on the axes of each space group's standard setting. Each crystal was relaxed beforehand in r²SCAN+rVV10 in VASP. The learned potential PET-MAD ranked its faces and endings, and with D3 chose the arrangement, and but for magnetic metals and some other magnets set the film's thinning and inner displacements and each slab's far face, which DFT holds as they are. r²SCAN+rVV10 in our DFT code (PAW, 480 eV, dipole correction) relaxed up to 6 Å on each side of the interface, and the same atoms of each slab alone, for up to three pairs of endings. The values are those of the pair with the highest work of separation less the cost of its two cuts, which is the potential's less what the bare slabs gain in DFT. A bare slab of diamond, Si, Ge or SiC is then run again, as a single point, from alternating spins on its atoms that lack a fourth neighbour. If that lowers it by over 0.02 J/m², the joined cell is run from the same start. A cell that spin lowers by over 0.005 J/m², and leaves with a force of over 0.3 eV/Å, is relaxed again with it, and each cell's lowest state counts. That is done for the first pair of endings, and for any other that trails it by less than the first's bare slabs gain plus 0.15 J/m², and their ranking then counts each joined cell's gain too. Band edges are those of the unstrained bulk crystals in HSE06, plus any spin–orbit shift, lined up by the atoms' potentials in each slab's middle, and followed to the interface along any field there. The spin–orbit shifts of Rb₂SnCl₆ are from r²SCAN in VASP.", "check_against_measurements": {"summary": "The valence offsets were compared with published measurements on 103 pairs, whatever face was measured, and the conduction offsets on 40, many of them derived from measured gaps. They were 0.91 and 0.93 eV off (root mean square). Half of the valence offsets were within 0.38 eV, but 19 missed by over 1 eV, and the worst by 3.9 eV. Sorted afterwards, those with a face that is said to be made neutral by a partly filled plane, or with a warning of a field, did no better than predicting no change, and those with a gap of over 6 eV were about 1.2 eV off. The work and the dipole are unchecked. About a fifth of the library was added after this comparison: most of its magnets, ordered alloys and semimetals, every crystal of over 24 atoms, and those with Pr, Nd or a noble gas.", "properties": {"valence offset": {"bar": "missed, with a mean error in a change of 0.92 eV, against a bar of 0.35 and 1.76 for predicting no change", "least_change_taken_as_resolved": "0.95 eV"}, "conduction offset": {"bar": "missed, with a mean error in a change of 0.70 eV, against a bar of 0.35 and 1.42 for predicting no change", "least_change_taken_as_resolved": "0.95 eV"}}}, "known_limit": "Our DFT code often warns that a k-mesh, which is shifted off Γ, lacks the crystal's symmetry. For 107 bulk crystals with that warning, the HSE06 gaps were within 0.1 eV of VASP's. Its effect on the slabs is untested.", "warnings": ["Nothing tests how far the two crystals would react in time, or whether this interface could be grown. Other faces, endings or oxygen contents can give very different values."], "caution": "Some of these results are doubtful; see the notes after them.", "substrate": {"formula": "Rb2SnCl6", "space_group": "Fm-3m", "lattice_lengths_A": [10.023, 10.023, 10.023], "face": "(110)", "cells_in_the_ending": 1, "outer_planes_before_relaxing": "Cl₂, Rb₂SnCl₂ at 1.7 Å (the cut goes through a plane of Cl₄, and leaves it partly filled, with Cl₂)", "on_the_relaxed_bare_face": "each element's outermost atom lies at a depth of 0.0 Å for Cl, 1.6 Å for Sn and 1.8 Å for Rb", "hse06_gap_eV": 3.78, "r2scan_rvv10_gap_without_spin_orbit_coupling_eV": 2.93, "spin_orbit_coupling_included": true, "bare_ionisation_energy_eV": 8.23, "bare_electron_affinity_eV": 4.45}, "film": {"formula": "C", "space_group": "Fd-3m", "lattice_lengths_A": [3.559, 3.559, 3.559], "face": "(110)", "cells_in_the_ending": 1, "outer_planes_before_relaxing": "C₂, C₂ at 1.3 Å, C₂ at 2.5 Å", "note": "The lattice lengths are the unstrained crystal's, and the bare levels the strained film's.", "hse06_gap_eV": 5.3, "r2scan_rvv10_gap_without_spin_orbit_coupling_eV": 4.34, "spin_orbit_coupling_included": false, "bare_ionisation_energy_eV": 6.62, "bare_electron_affinity_eV": 1.31}, "fit": "8 cells of C(110) on 1 of Rb₂SnCl₆(110), with [001] along [1-10], in 71.0 Å² and 246 atoms; the film is strained by −0.4% and −0.4% in the plane and +0.2% along its normal", "values": {"valence_offset_eV": 1.64, "conduction_offset_eV": 3.17, "work_of_separation_J_per_m2": 0.17, "shortest_distance_across_A": 2.95, "interface_dipole_eV": 0.03, "alignment": "staggered (type II), with the lower conduction edge in Rb₂SnCl₆ and the higher valence edge in C"}, "standard_errors": {}, "definitions": {"valence_offset_eV": "The film's valence edge less the substrate's.", "conduction_offset_eV": "The film's conduction edge less the substrate's.", "work_of_separation_J_per_m2": "The energy to part the interface into two relaxed slabs, with the film still strained.", "shortest_distance_across_A": "The shortest distance between an atom of the substrate and one of the film.", "interface_dipole_eV": "How far joining raises the film's levels against the substrate's, from where a common vacuum level puts them."}, "search": ["the learned potential PET-MAD, with D3's dispersion, relaxed 32 placings, and has a work of separation of 0.18 J/m² for this one", "Rb₂SnCl₆ ends, before relaxing and in one cell of its face, in Cl₂, Rb₂SnCl₂ at 1.7 Å (the cut goes through a plane of Cl₄, and leaves it partly filled, with Cl₂)", "C ends, before relaxing and in one cell of its face, in C₂, C₂ at 1.3 Å, C₂ at 2.5 Å", "the far face of C, away from the interface, is capped with hydrogen, which the count of atoms includes"], "other_endings": [], "bonding": "shortest distance across 2.95 Å (C–Cl, the film's atom first); contacts within 1.17 times their covalent radii and 0.7 Å of both atoms' shortest: none", "structure": {"cell_A": [[7.087, 0.0, 0.0], [0.0, 10.023, 0.0], [0.0, 0.0, 50.4]], "symbols": "Cl Cl Rb Rb Sn Cl Cl Cl Cl Cl Cl Rb Rb Sn Cl Cl Cl Cl Cl Cl Rb Rb Sn Cl Cl Cl Cl Cl Cl Rb Rb Sn Cl Cl Cl Cl Cl Cl Rb Rb Sn Cl Cl Cl Cl Cl Cl Rb Rb Sn Cl Cl Cl Cl C C C C C C C C C C C C C C C C C C C C C C H H C C C C C C C C C C C C C C C C C C C C C C H H C C C C C C C C C C C C C C C C C C C C C C H H C C C C C C C C C C C C C C C C C C C C C C H H C C C C C C C C C C C C C C C C C C C C C C H H C C C C C C C C C C C C C C C C C C C C C C H H C C C C C C C C C C C C C C C C C C C C C C H H C C C C C C C C C C C C C C C C C C C C C C H H", "substrate_atoms": 54, "positions_from_the_learned_potential_A": [[1.76, 5.02, 6.75], [5.32, 5.01, 6.75], [0.0, 7.34, 8.6], [7.09, 2.68, 8.59], [3.54, 5.01, 8.38], [3.54, 2.56, 8.45], [3.55, 7.46, 8.46], [5.23, 5.01, 10.19], [1.85, 5.01, 10.19], [5.38, 0.0, 10.24], [1.71, 10.02, 10.24], [3.54, 2.52, 11.99], [3.54, 7.5, 11.99], [0.0, 0.0, 12.0], [7.08, 7.58, 12.01], [0.0, 2.45, 12.01], [1.73, 10.02, 13.72], [5.36, 10.02, 13.72], [1.82, 5.01, 13.81], [5.27, 5.01, 13.81], [0.0, 7.52, 15.54], [0.0, 2.51, 15.54], [3.54, 5.01, 15.54], [3.54, 2.57, 15.54], [3.54, 7.45, 15.54], [5.27, 5.01, 17.26], [1.82, 5.01, 17.26], [5.36, 10.02, 17.35], [1.73, 10.02, 17.35], [3.54, 2.51, 19.08], [3.54, 7.52, 19.08], [0.0, 0.0, 19.08], [0.0, 7.58, 19.08], [0.0, 2.44, 19.08], [1.73, 0.0, 20.81], [5.36, 0.0, 20.81], [1.82, 5.01, 20.89], [5.27, 5.01, 20.89], [7.07, 7.53, 22.59], [7.07, 2.51, 22.58], [3.54, 5.02, 22.62], [3.52, 2.58, 22.63], [3.54, 7.46, 22.62], [5.24, 5.02, 24.39], [1.81, 5.03, 24.39], [5.32, 0.03, 24.35], [1.65, 0.01, 24.4], [3.46, 2.43, 26.07], [3.46, 7.65, 26.05], [6.99, 0.02, 26.14], [7.0, 7.6, 26.14], [7.02, 2.47, 26.14], [1.67, 0.02, 27.8], [5.17, 0.03, 27.74], [0.14, 8.87, 42.74], [6.38, 7.62, 42.74], [5.47, 7.62, 41.51], [4.59, 8.87, 41.51], [0.16, 8.87, 40.26], [6.36, 7.62, 40.25], [5.47, 7.62, 39.0], [4.59, 8.87, 39.0], [0.16, 8.87, 37.74], [6.36, 7.62, 37.74], [5.47, 7.62, 36.48], [4.59, 8.87, 36.48], [0.16, 8.87, 35.22], [6.36, 7.62, 35.22], [5.47, 7.62, 33.96], [4.59, 8.87, 33.96], [0.16, 8.88, 32.71], [6.36, 7.62, 32.7], [5.44, 7.62, 31.41], [4.62, 8.88, 31.42], [0.05, 8.87, 30.35], [6.46, 7.62, 30.34], [0.74, 8.87, 43.65], [5.78, 7.62, 43.65], [3.69, 8.87, 42.74], [2.83, 7.62, 42.74], [1.93, 7.62, 41.51], [1.05, 8.87, 41.51], [3.7, 8.87, 40.26], [2.82, 7.62, 40.25], [1.93, 7.62, 39.0], [1.04, 8.87, 39.0], [3.7, 8.87, 37.74], [2.82, 7.62, 37.74], [1.93, 7.62, 36.48], [1.04, 8.87, 36.48], [3.7, 8.87, 35.22], [2.82, 7.62, 35.22], [1.93, 7.62, 33.96], [1.04, 8.87, 33.96], [3.7, 8.88, 32.71], [2.82, 7.62, 32.7], [1.9, 7.62, 31.42], [1.08, 8.88, 31.42], [3.59, 8.87, 30.35], [2.92, 7.62, 30.34], [4.29, 8.87, 43.65], [2.23, 7.62, 43.65], [0.14, 1.36, 42.74], [6.38, 0.1, 42.74], [5.47, 0.1, 41.51], [4.59, 1.36, 41.51], [0.16, 1.36, 40.26], [6.36, 0.1, 40.25], [5.47, 0.1, 39.0], [4.59, 1.36, 39.0], [0.16, 1.36, 37.74], [6.36, 0.1, 37.74], [5.47, 0.1, 36.48], [4.59, 1.36, 36.48], [0.16, 1.36, 35.22], [6.36, 0.1, 35.22], [5.47, 0.1, 33.96], [4.59, 1.36, 33.96], [0.16, 1.36, 32.7], [6.36, 0.1, 32.71], [5.45, 0.1, 31.42], [4.62, 1.35, 31.42], [0.05, 1.36, 30.35], [6.48, 0.1, 30.36], [0.74, 1.36, 43.65], [5.78, 0.1, 43.65], [3.69, 1.36, 42.74], [2.83, 0.1, 42.74], [1.93, 0.1, 41.51], [1.05, 1.36, 41.51], [3.7, 1.36, 40.26], [2.82, 0.1, 40.25], [1.93, 0.1, 39.0], [1.04, 1.36, 39.0], [3.7, 1.36, 37.74], [2.82, 0.1, 37.74], [1.93, 0.1, 36.48], [1.04, 1.36, 36.48], [3.7, 1.36, 35.22], [2.82, 0.1, 35.22], [1.93, 0.1, 33.96], [1.04, 1.36, 33.96], [3.7, 1.36, 32.7], [2.82, 0.11, 32.71], [1.9, 0.1, 31.42], [1.07, 1.36, 31.42], [3.6, 1.36, 30.35], [2.93, 0.1, 30.37], [4.29, 1.36, 43.65], [2.23, 0.1, 43.65], [0.14, 3.86, 42.74], [6.38, 2.61, 42.74], [5.47, 2.61, 41.51], [4.59, 3.86, 41.51], [0.16, 3.86, 40.26], [6.36, 2.61, 40.25], [5.47, 2.61, 39.0], [4.59, 3.86, 39.0], [0.16, 3.86, 37.74], [6.36, 2.61, 37.74], [5.47, 2.61, 36.48], [4.59, 3.86, 36.48], [0.16, 3.86, 35.22], [6.36, 2.61, 35.22], [5.47, 2.61, 33.96], [4.59, 3.86, 33.96], [0.16, 3.87, 32.69], [6.36, 2.61, 32.69], [5.44, 2.6, 31.41], [4.62, 3.86, 31.41], [0.04, 3.86, 30.34], [6.46, 2.6, 30.33], [0.74, 3.86, 43.65], [5.78, 2.6, 43.65], [3.69, 3.86, 42.74], [2.83, 2.61, 42.74], [1.93, 2.61, 41.51], [1.05, 3.86, 41.51], [3.7, 3.86, 40.26], [2.82, 2.61, 40.25], [1.93, 2.61, 39.0], [1.04, 3.86, 39.0], [3.7, 3.86, 37.74], [2.82, 2.61, 37.74], [1.93, 2.61, 36.48], [1.04, 3.86, 36.48], [3.7, 3.86, 35.22], [2.82, 2.61, 35.22], [1.93, 2.61, 33.96], [1.04, 3.86, 33.96], [3.7, 3.86, 32.7], [2.82, 2.61, 32.7], [1.91, 2.61, 31.41], [1.08, 3.86, 31.4], [3.59, 3.86, 30.34], [2.93, 2.61, 30.34], [4.29, 3.86, 43.65], [2.23, 2.6, 43.65], [0.14, 6.37, 42.74], [6.38, 5.11, 42.74], [5.47, 5.11, 41.51], [4.59, 6.37, 41.51], [0.16, 6.37, 40.26], [6.36, 5.11, 40.25], [5.47, 5.11, 39.0], [4.59, 6.37, 39.0], [0.16, 6.37, 37.74], [6.36, 5.11, 37.74], [5.47, 5.11, 36.48], [4.59, 6.37, 36.48], [0.16, 6.37, 35.22], [6.36, 5.11, 35.22], [5.47, 5.11, 33.96], [4.59, 6.37, 33.96], [0.15, 6.36, 32.7], [6.36, 5.12, 32.7], [5.44, 5.11, 31.41], [4.62, 6.36, 31.42], [0.04, 6.37, 30.35], [6.47, 5.11, 30.35], [0.74, 6.37, 43.65], [5.78, 5.11, 43.65], [3.69, 6.37, 42.74], [2.83, 5.11, 42.74], [1.93, 5.11, 41.51], [1.05, 6.37, 41.51], [3.7, 6.37, 40.26], [2.82, 5.11, 40.25], [1.93, 5.11, 39.0], [1.04, 6.37, 39.0], [3.7, 6.37, 37.74], [2.82, 5.11, 37.74], [1.93, 5.11, 36.48], [1.04, 6.37, 36.48], [3.7, 6.37, 35.22], [2.82, 5.11, 35.22], [1.93, 5.11, 33.96], [1.04, 6.37, 33.96], [3.7, 6.37, 32.7], [2.81, 5.11, 32.7], [1.9, 5.12, 31.41], [1.08, 6.37, 31.41], [3.59, 6.37, 30.35], [2.93, 5.12, 30.34], [4.29, 6.37, 43.65], [2.23, 5.11, 43.65]], "relaxed_positions_A": [[1.76, 5.02, 6.75], [5.32, 5.01, 6.75], [0.0, 7.34, 8.6], [7.09, 2.68, 8.59], [3.54, 5.01, 8.38], [3.54, 2.56, 8.45], [3.55, 7.46, 8.46], [5.23, 5.01, 10.19], [1.85, 5.01, 10.19], [5.38, 0.0, 10.24], [1.71, 10.02, 10.24], [3.54, 2.52, 11.99], [3.54, 7.5, 11.99], [0.0, 0.0, 12.0], [7.08, 7.58, 12.01], [0.0, 2.45, 12.01], [1.73, 10.02, 13.72], [5.36, 10.02, 13.72], [1.82, 5.01, 13.81], [5.27, 5.01, 13.81], [0.0, 7.52, 15.54], [0.0, 2.51, 15.54], [3.54, 5.01, 15.54], [3.54, 2.57, 15.54], [3.54, 7.45, 15.54], [5.27, 5.01, 17.26], [1.82, 5.01, 17.26], [5.36, 10.02, 17.35], [1.73, 10.02, 17.35], [3.54, 2.51, 19.08], [3.54, 7.52, 19.08], [0.0, 0.0, 19.08], [0.0, 7.58, 19.08], [0.0, 2.44, 19.08], [1.73, 0.0, 20.81], [5.36, 0.0, 20.81], [1.82, 5.01, 20.89], [5.27, 5.01, 20.89], [7.06, 7.52, 22.6], [7.06, 2.51, 22.6], [3.53, 5.01, 22.62], [3.53, 2.57, 22.6], [3.53, 7.45, 22.6], [5.23, 5.02, 24.37], [1.8, 5.01, 24.36], [5.31, 0.0, 24.27], [1.64, 0.01, 24.31], [3.45, 2.38, 26.02], [3.45, 7.65, 26.03], [6.98, 0.01, 26.07], [6.99, 7.58, 26.06], [6.99, 2.46, 26.07], [1.67, 0.01, 27.71], [5.14, 0.0, 27.65], [0.19, 8.86, 42.79], [6.43, 7.61, 42.79], [5.52, 7.61, 41.56], [4.64, 8.86, 41.56], [0.21, 8.86, 40.3], [6.41, 7.61, 40.3], [5.52, 7.61, 39.05], [4.64, 8.86, 39.05], [0.21, 8.86, 37.79], [6.41, 7.61, 37.79], [5.52, 7.61, 36.53], [4.64, 8.86, 36.53], [0.21, 8.86, 35.26], [6.41, 7.61, 35.26], [5.52, 7.61, 34.0], [4.64, 8.86, 34.0], [0.2, 8.87, 32.75], [6.41, 7.61, 32.75], [5.5, 7.61, 31.47], [4.67, 8.86, 31.47], [0.12, 8.86, 30.36], [6.49, 7.61, 30.34], [0.8, 8.86, 43.7], [5.83, 7.6, 43.7], [3.74, 8.86, 42.79], [2.88, 7.61, 42.79], [1.98, 7.61, 41.56], [1.1, 8.86, 41.56], [3.75, 8.86, 40.3], [2.87, 7.61, 40.3], [1.98, 7.61, 39.05], [1.09, 8.86, 39.05], [3.75, 8.86, 37.79], [2.87, 7.61, 37.79], [1.98, 7.61, 36.53], [1.09, 8.86, 36.53], [3.75, 8.86, 35.26], [2.87, 7.61, 35.26], [1.98, 7.61, 34.0], [1.09, 8.86, 34.0], [3.75, 8.87, 32.75], [2.87, 7.61, 32.75], [1.95, 7.61, 31.47], [1.12, 8.86, 31.47], [3.67, 8.86, 30.36], [2.95, 7.61, 30.35], [4.34, 8.86, 43.7], [2.28, 7.6, 43.7], [0.19, 1.34, 42.79], [6.43, 0.09, 42.79], [5.52, 0.09, 41.56], [4.64, 1.34, 41.56], [0.21, 1.34, 40.3], [6.41, 0.09, 40.3], [5.52, 0.09, 39.05], [4.64, 1.35, 39.05], [0.21, 1.35, 37.79], [6.41, 0.09, 37.79], [5.52, 0.09, 36.53], [4.64, 1.35, 36.53], [0.21, 1.35, 35.26], [6.41, 0.09, 35.26], [5.52, 0.09, 34.0], [4.64, 1.35, 34.0], [0.21, 1.35, 32.75], [6.41, 0.1, 32.75], [5.5, 0.09, 31.47], [4.67, 1.35, 31.47], [0.12, 1.35, 30.36], [6.5, 0.09, 30.37], [0.8, 1.34, 43.7], [5.83, 0.09, 43.7], [3.74, 1.34, 42.79], [2.88, 0.09, 42.79], [1.98, 0.09, 41.56], [1.1, 1.34, 41.56], [3.75, 1.34, 40.3], [2.87, 0.09, 40.3], [1.98, 0.09, 39.05], [1.09, 1.35, 39.05], [3.75, 1.35, 37.79], [2.87, 0.09, 37.79], [1.98, 0.09, 36.53], [1.09, 1.35, 36.53], [3.75, 1.35, 35.26], [2.87, 0.09, 35.26], [1.98, 0.09, 34.0], [1.09, 1.35, 34.0], [3.75, 1.34, 32.75], [2.86, 0.09, 32.75], [1.95, 0.09, 31.46], [1.12, 1.35, 31.47], [3.67, 1.34, 30.36], [2.96, 0.09, 30.37], [4.34, 1.34, 43.7], [2.28, 0.09, 43.7], [0.19, 3.85, 42.79], [6.43, 2.6, 42.79], [5.52, 2.6, 41.56], [4.64, 3.85, 41.56], [0.21, 3.85, 40.3], [6.41, 2.6, 40.3], [5.52, 2.6, 39.05], [4.64, 3.85, 39.05], [0.21, 3.85, 37.79], [6.41, 2.6, 37.79], [5.52, 2.6, 36.53], [4.64, 3.85, 36.53], [0.21, 3.85, 35.26], [6.41, 2.6, 35.26], [5.52, 2.6, 34.0], [4.64, 3.85, 34.0], [0.21, 3.85, 32.75], [6.41, 2.6, 32.75], [5.5, 2.6, 31.46], [4.66, 3.85, 31.46], [0.12, 3.85, 30.34], [6.5, 2.59, 30.34], [0.8, 3.85, 43.7], [5.83, 2.59, 43.7], [3.74, 3.85, 42.79], [2.88, 2.6, 42.79], [1.98, 2.6, 41.56], [1.1, 3.85, 41.56], [3.75, 3.85, 40.3], [2.87, 2.6, 40.3], [1.98, 2.6, 39.05], [1.09, 3.85, 39.05], [3.75, 3.85, 37.79], [2.87, 2.6, 37.79], [1.98, 2.6, 36.53], [1.09, 3.85, 36.53], [3.75, 3.85, 35.26], [2.87, 2.6, 35.26], [1.98, 2.6, 34.0], [1.09, 3.85, 34.0], [3.75, 3.85, 32.75], [2.87, 2.6, 32.75], [1.95, 2.6, 31.46], [1.12, 3.85, 31.46], [3.67, 3.85, 30.35], [2.95, 2.6, 30.35], [4.34, 3.85, 43.7], [2.28, 2.59, 43.7], [0.19, 6.36, 42.79], [6.43, 5.1, 42.79], [5.52, 5.1, 41.56], [4.64, 6.36, 41.56], [0.21, 6.36, 40.3], [6.41, 5.1, 40.3], [5.52, 5.1, 39.05], [4.64, 6.36, 39.05], [0.21, 6.36, 37.79], [6.41, 5.1, 37.79], [5.52, 5.1, 36.53], [4.64, 6.36, 36.53], [0.21, 6.36, 35.26], [6.41, 5.1, 35.26], [5.52, 5.1, 34.0], [4.64, 6.36, 34.0], [0.21, 6.36, 32.75], [6.41, 5.1, 32.74], [5.5, 5.11, 31.46], [4.66, 6.36, 31.47], [0.12, 6.36, 30.35], [6.5, 5.1, 30.34], [0.8, 6.36, 43.7], [5.83, 5.1, 43.7], [3.74, 6.36, 42.79], [2.88, 5.1, 42.79], [1.98, 5.1, 41.56], [1.1, 6.36, 41.56], [3.75, 6.36, 40.3], [2.87, 5.1, 40.3], [1.98, 5.1, 39.05], [1.09, 6.36, 39.05], [3.75, 6.36, 37.79], [2.87, 5.1, 37.79], [1.98, 5.1, 36.53], [1.09, 6.36, 36.53], [3.75, 6.36, 35.26], [2.87, 5.1, 35.26], [1.98, 5.1, 34.0], [1.09, 6.36, 34.0], [3.75, 6.36, 32.75], [2.87, 5.11, 32.75], [1.95, 5.1, 31.47], [1.12, 6.36, 31.46], [3.66, 6.36, 30.35], [2.95, 5.1, 30.35], [4.34, 6.36, 43.7], [2.28, 5.1, 43.7]], "largest_force_eV_per_A": 0.237}, "spins_of_the_dangling_bonds": ["from a start with alternating spins, and in our DFT code's spheres, the 16 atoms with dangling bonds on C's joining face keep 0.26 µB, of both signs, when it's bare, and 0.25 to 0.27 µB, of both signs, in the joined cell", "spin on the dangling bonds of its joining face lowers C's bare slab by 0.32 J/m², once it's relaxed again", "starting the dangling bonds with spin lowers the joined cell by 0.30 J/m², once it's relaxed again"], "notes_on_the_results": {"warnings": ["Rb₂SnCl₆'s bare levels, and so the dipole, are those of its partly filled plane, and may be far from a real surface's. So may the line-up, where the crystals hardly bond.", "Alone, the slab of C has states deep in its gap, as a face that isn't fully reconstructed does. Its bare levels, the dipole and the work may therefore be far from a real surface's, and so may the line-up where the crystals hardly bond.", "The dangling bonds' spins were started only in the collinear ways that the method names, on structures that were found without them. r²SCAN often favours magnetism too much, and the real face may have none."]}, "run_times": ["structure search with the learned potential PET-MAD and D3 (246 atoms): 911 s on 16 vCPUs (AMD EPYC).", "r²SCAN+rVV10 potentials and edges of a bulk crystal in our DFT code, 2 runs (2 to 9 atoms): 7 to 10 s each on 16 vCPUs (AMD EPYC).", "HSE06 band edges of a bulk crystal in our DFT code, 2 runs (2 to 9 atoms): 4 to 7 s each on 16 vCPUs (AMD EPYC).", "r²SCAN+rVV10 relaxation of a slab in our DFT code, 4 runs (54 to 246 atoms): 33 to 802 s each on 16 vCPUs (AMD EPYC, Intel Xeon).", "r²SCAN+rVV10 single point of a slab in our DFT code, 3 runs (54 to 246 atoms): 27 to 254 s each on 16 vCPUs (AMD EPYC, Intel Xeon).", "r²SCAN+rVV10 single point of a slab, from further starts of its spins, in our DFT code, 4 runs (192 to 246 atoms): 76 to 273 s each on 16 vCPUs (AMD EPYC).", "r²SCAN+rVV10 relaxation of a slab, from further starts of its spins, in our DFT code, 2 runs (192 to 246 atoms): 477 to 1,041 s each on 16 vCPUs (AMD EPYC).", "HSE06 band edges of Rb₂SnCl₆, at listed points and over the zone, in our DFT code (9 atoms): 15 s on 16 vCPUs (Intel Xeon).", "HSE06 band edges of C, at listed points and over the zone, in our DFT code (2 atoms): 6 s on 16 vCPUs (AMD EPYC)."]}